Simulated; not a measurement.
{"formula": "Cu2HfS3", "space_group": "P2_1/m", "property": "Seebeck coefficient against doping and temperature", "of": {"carriers": "electrons"}, "method": {"name": "Boltzmann equation at a constant relaxation time, on r²SCAN's bands with spin–orbit coupling", "program": "The DFT code and BoltzTraP2 26.3.1", "known_error": "In our tests on 18 doped crystals with gaps under 1 eV in r²SCAN, it missed 76 measured coefficients by 24 μV/K in the median, and nine in ten by under 100. Our checks add no k-points between the lines that a note describes, so a value can occasionally be off by several times what they show, above all where many bands cross near an edge, as in a supercell."}, "notes": ["Each mass is that of one parabolic band with as many electrons and the same conductivity or Seebeck coefficient. Those are of the electrons alone, and count the undoped crystal's own among them.", "While one sign of carrier conducts, the coefficient depends on how the relaxation time changes with energy, and not on its length. The second set of values has scattering in proportion to the density of states, which in doped crystals missed measurements by more, nearly always falling short, and sometimes had the wrong sign.", "The highest power factor is sought among the dopings of 10¹⁷ to 10²¹ per cm³ that give the coefficient the carriers' own sign, and leave the Fermi level within 0.5 eV of the gap.", "Doping only moves the Fermi level in the static crystal's bands, which is crude at 10²¹ per cm³. Phonon drag and polarons are left out, and whether the crystal can be so doped or so heated isn't calculated.", "The remaining notes are on the crystal's structure and ground state.", "r²SCAN puts Cu's and Ag's filled d levels too high, so such a compound's gap is typically 0.6 to 1.1 eV too narrow, and can close."], "caution": "Some of these results are doubtful; see the notes after them.", "structure": {"cell": {"a": 6.153, "b": 3.68, "c": 10.117, "beta": 94.22}, "sites": [["Cu", "2e", 0.0537, 0.25, 0.413], ["Cu", "2e", 0.6433, 0.25, 0.2571], ["Hf", "2e", 0.9876, 0.25, 0.8285], ["S", "2e", 0.2062, 0.25, 0.627], ["S", "2e", 0.2773, 0.25, 0.2483], ["S", "2e", 0.7803, 0.25, 0.0539]], "relaxed_in": "r²SCAN", "starting_structure": "a guess, made by putting other elements into another crystal's structure, and relaxing or resizing it with learned potentials"}, "values": {"net_doping_per_cm3": [1e+18, 1e+19, 1e+20, 1e+21], "seebeck_coefficient_microvolt_per_K": {"300 K": [-613, -415, -223, -39], "600 K": [-618, -473, -275, -74], "900 K": [-77, -396, -302, -104]}, "seebeck_coefficient_with_scattering_by_density_of_states_microvolt_per_K": {"300 K": [-576, -380, -199, -64], "600 K": [-540, -477, -284, -84], "900 K": [33, -347, -307, -97]}, "seebeck_coefficient_by_axis_microvolt_per_K": {"best conducting": {"300 K": [-626, -428, -234, -41], "600 K": [-640, -481, -282, -76], "900 K": [-184, -430, -307, -106]}, "second": {"300 K": [-557, -359, -163, 17], "600 K": [-508, -407, -209, -20], "900 K": [256, -208, -239, -64]}, "third": {"300 K": [-567, -368, -170, -16], "600 K": [-192, -420, -229, -75], "900 K": [490, 195, -278, -170]}}, "conductivity_over_relaxation_time_1e18_per_ohm_m_s": {"300 K": [0.025, 0.25, 2.5, 21], "600 K": [0.025, 0.23, 2.3, 20], "900 K": [0.14, 0.26, 2.1, 19]}, "conductivity_over_relaxation_time_by_axis_1e18_per_ohm_m_s": {"best conducting": {"300 K": [0.061, 0.61, 6.2, 61], "600 K": [0.065, 0.61, 6.1, 58], "900 K": [0.34, 0.69, 5.9, 55]}, "second": {"300 K": [0.012, 0.12, 1.1, 2.6], "600 K": [0.0076, 0.069, 0.63, 2.5], "900 K": [0.058, 0.066, 0.45, 2.4]}, "third": {"300 K": [0.0014, 0.014, 0.13, 0.42], "600 K": [0.0013, 0.0089, 0.082, 0.46], "900 K": [0.031, 0.018, 0.069, 0.54]}}, "undoped_seebeck_coefficient_microvolt_per_K": {"600 K": 52, "900 K": 0}, "undoped_seebeck_coefficient_with_scattering_by_density_of_states_microvolt_per_K": {"600 K": 344, "900 K": 98}, "undoped_seebeck_coefficient_by_axis_microvolt_per_K": {"best conducting": {"600 K": -76, "900 K": -113}, "second": {"600 K": 408, "900 K": 313}, "third": {"600 K": 544, "900 K": 503}}, "undoped_conductivity_over_relaxation_time_1e18_per_ohm_m_s": {"600 K": 0.0088, "900 K": 0.14}, "undoped_conductivity_over_relaxation_time_by_axis_1e18_per_ohm_m_s": {"best conducting": {"600 K": 0.02, "900 K": 0.33}, "second": {"600 K": 0.0045, "900 K": 0.063}, "third": {"600 K": 0.0019, "900 K": 0.035}}, "undoped_carriers_of_each_sign_per_cm3": {"600 K": 1.7e+17, "900 K": 3.3e+18}, "fermi_level_above_the_conduction_band_bottom_eV": {"300 K": [-0.12, -0.06, 0.01, 0.15], "600 K": [-0.29, -0.17, -0.05, 0.15], "900 K": [-0.37, -0.29, -0.11, 0.14]}, "conductivity_mass_in_electron_masses": {"300 K": [1.1, 1.1, 1.1, 1.3], "600 K": [1.2, 1.2, 1.2, 1.4], "900 K": [1.3, 1.3, 1.3, 1.4]}, "seebeck_mass_in_electron_masses": {"300 K": [2.5, 2.5, 2.5, 1.3], "600 K": [2.0, 2.0, 1.9, 1.3], "900 K": [1.7, 1.7, 1.6, 1.3]}, "highest_power_factor_over_relaxation_time_1e10_W_per_m_K2_s": {"300 K": 14, "600 K": 22, "900 K": 28}, "doping_at_that_power_factor_per_cm3": {"300 K": 2e+20, "600 K": 3e+20, "900 K": 4e+20}, "seebeck_coefficient_at_that_power_factor_microvolt_per_K": {"300 K": -164, "600 K": -182, "900 K": -183}, "gap_of_these_bands_eV": 0.71}, "ground_state": {"method": "r²SCAN", "program": "dft", "energy_above_hull_meV_per_atom": 0, "magnetic_order": "none"}, "notes_on_the_results": {"notes": ["The undoped crystal's own electrons and holes change the coefficient by 10 μV/K or more up to 10¹⁸ per cm³ at 600 K and up to 10¹⁹ at 900 K, and the second set's often at heavier doping and lower temperature too. Those values hang on the gap, and on giving electrons and holes the same relaxation time. r²SCAN usually makes a gap too narrow.", "The bands have a gap of 0.71 eV, against a gap of 0.71 eV without spin–orbit coupling.", "Within 0.3 eV of their bottom, the conduction bands have minima at the zone-boundary point k = (0.5, 0, −0.5) (one valley). Here k is in the reciprocal axes of the conventional cell. Valleys with a barrier of under 15 meV between them count as one. Where two bands cross, the interpolation can make the crossing look like a valley.", "The sums count the calculated bands' states within 1.2 eV of the band edges, with BoltzTraP2's limit on the Fermi function's argument (fd._FD_XMAX) set to 60. For the second set, our script finds the mean squared velocity at each energy in bins of 0.005 meV, on up to eight randomly shifted k-meshes.", "BoltzTraP2 interpolated the bands from 1,242 k-points that symmetry leaves distinct, and misses further points near the edges by about 1 meV. The crystal's lattice planes lie up to 10.1 Å apart, so each k-point near a band edge was put on a line of 16 across the zone, at right angles to those planes. As a check, the sums were repeated with lines of half as many, and with a Fourier series that is smoother from one line to the next, each time with other random shifts. That changes the given tables of Seebeck coefficients and conductivities by 1% or less, with a coefficient's size taken as at least 86 μV/K and at most 500.", "The undoped values hang on the gap, and the coefficient above all on the assumption that electrons and holes have the same relaxation time. At 300 K so few carriers cross the gap that they aren't given.", "The values without an axis are for grains of all orientations side by side. In so low a symmetry the axes are the conductivity's principal ones, which are found anew at each doping and temperature. It can conduct under 5% as well along the second and along the third as it does at best, so the coefficient there is of little use, and a few carriers of the other sign can set it."]}, "run_times": {"this_property": ["r²SCAN+SOC single point with band energies, 4 runs (12 atoms, 80 k-points): from 27 s (bands at 56 k-points) to 58 s (bands at 127 k-points) on 16 vCPUs (AMD EPYC), summing to 3.0 min.", "r²SCAN+SOC single point with band energies, 4 runs (12 atoms, 80 k-points): from 54 s (bands at 211 k-points) to 2.1 min (bands at 212 k-points) on 16 vCPUs (Intel Xeon), summing to 6.0 min.", "BoltzTraP2, band interpolation and Boltzmann transport, 3 runs (12 atoms, 8 bands): from 17 s (630 irreducible k-points) to 25 s (1,242 irreducible k-points) on 4 vCPUs (AMD EPYC), summing to 63 s.", "BoltzTraP2, band interpolation and search for valleys (12 atoms, 8 bands, 403 irreducible k-points): 3 s on 4 vCPUs (AMD EPYC).", "Together these used 2.5 vCPU-hours."]}}